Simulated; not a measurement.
{"formula": "Cs2MnTiSe4", "space_group": "Fddd", "property": "orbital make-up of the electronic states", "method": {"name": "r²SCAN+rVV10, with Löwdin's projections of the states", "program": "our DFT code", "known_error": "In our tests on 61 crystals, our DFT code and VASP agreed within 0.05 eV on a centre and 1 point on a share nine times in ten, but another choice of orbitals often changes a share by 10 to 60% of itself, and typically moves a centre by 0.1 eV, or by 0.3 for an early metal's d and 0.7 for a metal's p."}, "notes": ["Our DFT code projects the states on free atoms' orbitals, made orthogonal by Löwdin's method, and our own script averages over energy, so counts and shares are approximate.", "A shell's centre is the mean energy of the middle 80% of its filled states, over all its element's atoms, and its marks are the means around their 10% and 90% points. Its count includes its share of the bonds, so a formally empty shell has one too.", "Energies are from the valence-band top, and states are counted down to −12 eV, or −17 for Cs 5p, Ti 3d and Se 4p. A shell may have gaps between its marks, so its centre is a mean and needn't be a level. Weight in a distant band can pull a mark far out, and the centre too.", "The shares of the highest filled and the lowest empty state are means over any states that are degenerate with them. Those within 0.3 eV can differ, since a flatter band nearby can outweigh that state.", "The rest of the states lies in shells that aren't named, such as most elements' outer s, or in no orbital, as between the atoms. Most metals' empty p shells aren't projected on, so their neighbours' counts and shares take in part of that weight.", "The empty d shell of Cs isn't projected on, so the other atoms' shares take in part of that weight.", "These states are calculated without spin–orbit coupling, which would split Cs 5p and Se 4p.", "The remaining notes are on the crystal's structure and ground state.", "Without a U, the gap in r²SCAN+rVV10 of a compound with moments on an open d shell can be several times too narrow.", "r²SCAN+rVV10 can choose the wrong magnetic order, or give one to a crystal that really has none."], "structure": {"origin_choice": 2, "cell": {"a": 6.081, "b": 14.153, "c": 25.186}, "sites": [["Cs", "16g", 0.125, 0.125, 0.3017], ["Mn", "8a", 0.125, 0.125, 0.125], ["Ti", "8b", 0.125, 0.125, 0.625], ["Se", "32h", 0.1117, 0.278, 0.8218]], "relaxed_in": "r²SCAN+rVV10", "starting_structure": "a guess, made by putting other elements into another crystal's structure, and relaxing or resizing it with learned potentials"}, "values": {"filled_shells": {"Cs 5p": {"electrons_per_atom": 6.0, "centre_eV": -8.35, "lower_mark_eV": -8.5, "upper_mark_eV": -8.2}, "Mn 3d": {"electrons_per_atom": 5.3, "centre_eV": -2.79, "lower_mark_eV": -3.6, "upper_mark_eV": -0.9}, "Ti 3d": {"electrons_per_atom": 2.7, "centre_eV": -2.18, "lower_mark_eV": null, "upper_mark_eV": -1.3}, "Se 4p": {"electrons_per_atom": 4.9, "centre_eV": -2.14, "lower_mark_eV": -3.5, "upper_mark_eV": -0.8}}, "shares_within_0.3_eV_of_the_valence_band_top_percent": {"Se 4p": 74, "Mn 3d": 21, "Ti 3d": 2, "the rest": 3}, "shares_within_0.3_eV_of_the_conduction_band_bottom_percent": {"Ti 3d": 53, "Mn 3d": 28, "Se 4p": 10, "the rest": 8}, "shares_of_the_highest_filled_state_percent": {"Se 4p": 77, "Mn 3d": 20, "Ti 3d": 1, "the rest": 2}, "shares_of_the_lowest_empty_state_percent": {"Ti 3d": 54, "Mn 3d": 27, "Se 4p": 9, "the rest": 10}}, "ground_state": {"method": "r²SCAN+rVV10", "program": "our DFT code", "energy_above_hull_meV_per_atom": 5, "magnetic_order": "antiferromagnetic"}, "notes_on_the_results": {"notes": ["Part of Ti 3d lies far down, among the s bands, which pull its lower mark down to −5.9 eV, so that isn't given as a value.", "The highest energy at which Cs 5p holds most of the states is −8.19 eV, and the next band begins 3.85 eV above that."]}, "run_times": {"this_property": ["Our DFT code, r²SCAN+rVV10 single point with density of states (16 atoms, 5×5×5 k-mesh, 10×10×10 k-mesh for the density of states, spin-polarised): 4.5 min on 16 vCPUs (AMD EPYC)."]}}